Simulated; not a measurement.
{"formula": "Na6OBr4", "space_group": "R-3c", "property": "Bader charges", "method": {"name": "r²SCAN, with Bader's analysis of the density", "program": "our DFT code", "known_error": "In our tests on over 100 crystals, our DFT code's and VASP's mean charges of an element differed by 0.01 e in the median, and by about 0.3 e at most, in perchlorates, where our DFT code's match a calculation with all the electrons."}, "notes": ["A Bader charge is not an oxidation state: in a salt it's usually smaller, and in an alloy it also counts how the atoms share the space.", "Our own script averages the atoms' charges, and gives any maximum of the density on a bond between two like atoms of a non-metal or metalloid to those atoms.", "The remaining notes are on the crystal's structure and ground state.", "The gap in r²SCAN is typically 20 to 30% too narrow, by our tests."], "values": {"mean_charges_e": {"Na": 0.86, "O": -1.62, "Br": -0.89}, "mean_basin_volumes_Å3": {"Na": 9.7, "O": 20.1, "Br": 45.5}}, "structure": {"cell": {"a": 11.311, "c": 14.099}, "sites": [["Na", "36f", 0.0223, 0.1717, 0.4064], ["O", "6b", 0, 0, 0], ["Br", "6a", 0, 0, 0.25], ["Br", "18e", 0.3574, 0, 0.25]], "relaxed_in": "r²SCAN", "starting_structure": "a guess, made by putting other elements into another crystal's structure, and relaxing or resizing it with learned potentials"}, "ground_state": {"method": "r²SCAN", "program": "our DFT code", "energy_above_hull_meV_per_atom": 34, "magnetic_order": "none"}, "run_times": {"this_property": ["Our DFT code, r²SCAN single point with Bader charges (22 atoms, 108 k-points): 10 s on 16 vCPUs (Intel Xeon)."]}}